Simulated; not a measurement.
{"property": "nucleation of a metal on a surface: a small cluster, flat against heaped", "metal": "Pd", "atoms": 4, "substrate": "bare cubic TaN(100), distorted", "series": ["Pd clusters on bare cubic TaN(100), distorted, by the number of atoms", "Clusters of 4 atoms on bare cubic TaN(100), distorted, by the metal", "Clusters of 4 Pd atoms, by the substrate"], "slab": "The slab was cut from the bulk crystal, with 3 atomic layers. The lowest is held at the bulk's places. Its cell has 96 atoms. Real cubic TaN has vacancies. This perfect, thin slab distorts, which in r²SCAN+rVV10 lifts one top N in four and lowers the energy by about 0.17 eV for each top Ta. That pattern is this cell's, not a measured one, and another functional or an adsorbate can change it. ", "method": "Plane-wave PAW DFT, with a dipole correction, a 3×3 k-mesh and 0.15 eV of Gaussian smearing, from which the energies are extrapolated to none. PBEsol (cutoff 510 eV) chose the structures. r²SCAN+rVV10 (510 eV) and RPBE (510 eV) relaxed those again wherever they give a value, with no wider search. All are on r²SCAN+rVV10's lattice. In the DFT code each final energy had a search for lower electronic states with collinear spins, which doesn't try every magnetic order. There is no spin–orbit, zero-point or thermal term, and no vibrations were calculated. The free atom is in each method's lowest state, which needn't be the real atom's.", "search": "The learned potentials PET-MAD-S v1.6.0 and PET-OMat-S v1.0.0 (with D3) and a third one relaxed 450 random, grown and altered starts, and any that split or came within 4.3 Å of its periodic image was dropped. PBEsol at 450 eV on a 2×2 k-mesh shifted off Γ began to relax 17 of their low structures, and went on with 7, of which 2 had the full settings. A potential also chose some of the relaxations' steps, but every structure here ends on DFT's own forces (at most 0.06 eV/Å, or 0.08 in the other relaxed methods). In r²SCAN+rVV10 and RPBE the lone adatom is a lower one, at another site or spin than the one that is printed, from a separate search for its diffusion in the same cell. The clusters had no such search, so that is left out of the agreement on the binding's sign.", "definitions": "A cluster is heaped if an atom sits on top of others, or stands over 1.2 Å above one and clearly further from the slab, so an upright one counts. Any other is called flat, and can be tilted, puckered or even three-dimensional. Either may be a saddle. One under which a bond of the slab has parted counts apart, as reacted. Reactions, alloying and defects weren't searched for. But for their difference, the energies are of the lower of flat and heaped, and a positive binding is a gain.", "known_errors": "This method missed our own marks against measurements. In r²SCAN+rVV10, dimers' binding on metals had a median error of 47% (0.09 eV; always guessing the measured median gives 34%), too strong in 6 of 14, with the right sign in 10 of 11 changes over 0.1 eV. Lone atoms' binding, nearly all on metals, had a median error of 26% (0.53 eV; always guessing the measured median gives 15%), too strong in 21 of 26, with the right sign in 48 of 62 changes over 0.1 eV. Whether the flat cluster of six is the lower gave the observed wetting in 50 of 59 pairs, and wrongly said 'wets' in 9 and 'does not wet' in 0, while guessing that metals alone are wetted gets 50. No nitride, silica or passivated face was among these. A search of twice the effort from another seed, on 25 random pairs of this sort, ended over 0.1 eV lower for 8 of 129 structures and as much higher for 1 (by at most 1.2 eV, or 11% of that one's binding against free atoms). It found 6 forms that the first hadn't, and missed 3. With a denser mesh (and a metal one layer thicker) or a wider sheet, the binding per atom of 12 clusters of four against free atoms moved by at most 0.09 eV (2%). Heaped less flat moved by at most 0.11 eV (10% of its mean size), but for one case whose new search missed the lowest heap, by 2.0 eV.", "doubts": ["Bulk Pd is magnetic in r²SCAN+rVV10 and RPBE, which the real metal isn't.", "Some of these results are doubtful; see the notes after them."], "energies_eV": {"heaped less flat, for the whole cluster (positive if flat is lower)": {"PBEsol": 0.42, "r²SCAN+rVV10": 0.53, "RPBE": 0.45}, "binding per atom, against lone adatoms": {"PBEsol": 0.49, "r²SCAN+rVV10": 0.5, "RPBE": 0.31}, "binding of the last atom, against a lone adatom": {"PBEsol": 0.87, "r²SCAN+rVV10": 0.79, "RPBE": 0.52}, "energy per atom over the bulk metal": {"PBEsol": 0.6, "r²SCAN+rVV10": 0.61, "RPBE": 0.38}, "binding per atom, against free atoms": {"PBEsol": 3.84, "r²SCAN+rVV10": 3.83, "RPBE": 2.71}, "binding against two clusters, of 2 and 2 atoms": {"PBEsol": 0.99, "r²SCAN+rVV10": 1.27, "RPBE": 0.49}}, "agreement_on_the_sign": {"heaped less flat, for the whole cluster (positive if flat is lower)": "all 3 methods agree"}, "structures_in_PBEsol": {"surface_cell_ang": [[12.41, 0.0], [0.0, 12.41]], "flat": {"shape": "planar", "raised_atoms": 0, "distances_between_neighbours_ang": [2.68, 2.72, 2.72, 2.72, 2.72], "each_atom's_nearest_in_the_slab_ang": ["N 2.71, Ta 2.73, Ta 2.73, N 2.79", "N 2.15", "Ta 2.72, Ta 2.72, N 2.83, N 2.85", "N 2.14"], "heights_over_the_clean_slab's_highest_atom_but_H_ang": [1.96, 1.66, 2.01, 1.66], "largest_move_of_a_slab_atom_but_H_ang": 0.27, "bader_charge_e": -1.14, "atoms'_Hirshfeld_moments_muB": [0.0, 0.0, 0.0, 0.0], "moment_of_the_cell_muB": 0.0, "work_function_eV": 3.97, "binding_within_the_cluster_lifted_off_and_frozen_eV": 6.34, "binding_of_that_frozen_cluster_to_the_slab_eV": 9.03, "distance_to_its_periodic_image_ang": 7.7, "atoms_from_its_middle_ang": ["Pd -1.34 0.00 0.13", "Pd 0.00 2.34 -0.16", "Pd 1.34 0.00 0.19", "Pd 0.00 -2.34 -0.16"], "nearest_slab_atoms_ang": ["N 0.02 -3.20 -2.13", "N 0.02 3.21 -2.13", "Ta -1.64 1.55 -2.09", "Ta -1.64 -1.55 -2.09", "Ta 1.64 -1.47 -2.08", "Ta 1.64 1.47 -2.08", "N -3.14 0.00 -1.89", "N -0.01 0.00 -2.32", "N 3.23 0.00 -1.92"]}, "heaped": {"shape": "three-dimensional", "raised_atoms": 1, "distances_between_neighbours_ang": [2.55, 2.57, 2.58, 2.74, 2.76, 3.31], "each_atom's_nearest_in_the_slab_ang": ["Ta 4.00", "N 2.03", "N 2.09", "N 2.07"], "heights_over_the_clean_slab's_highest_atom_but_H_ang": [3.56, 1.57, 1.75, 1.63], "largest_move_of_a_slab_atom_but_H_ang": 0.22, "bader_charge_e": -0.9, "atoms'_Hirshfeld_moments_muB": [0.0, 0.0, 0.0, 0.0], "moment_of_the_cell_muB": 0.0, "work_function_eV": 3.96, "binding_within_the_cluster_lifted_off_and_frozen_eV": 7.18, "binding_of_that_frozen_cluster_to_the_slab_eV": 7.76, "distance_to_its_periodic_image_ang": 9.7, "atoms_from_its_middle_ang": ["Pd 0.05 0.14 1.43", "Pd -1.08 -1.04 -0.56", "Pd 1.63 -0.77 -0.38", "Pd -0.60 1.67 -0.50"], "nearest_slab_atoms_ang": ["N -0.75 -1.01 -2.56", "N -0.83 2.21 -2.49", "N 2.38 -1.00 -2.31", "Ta 0.88 0.68 -2.44", "Ta -2.48 -2.49 -2.45", "Ta -2.48 0.52 -2.43", "Ta 0.83 -2.63 -2.46", "Ta 0.87 3.62 -2.48", "N -4.01 -0.98 -2.16", "Ta 3.81 0.61 -2.53"]}}, "lone_adatom": {"binding_against_the_free_atom_eV": {"PBEsol": 3.35, "r²SCAN+rVV10": 3.34, "RPBE": 2.4}, "in_PBEsol": {"each_atom's_nearest_in_the_slab_ang": ["N 2.04"], "heights_over_the_clean_slab's_highest_atom_but_H_ang": [1.58], "largest_move_of_a_slab_atom_but_H_ang": 0.21, "bader_charge_e": -0.36, "atoms'_Hirshfeld_moments_muB": [0.0], "moment_of_the_cell_muB": 0.0, "work_function_eV": 3.56}}, "free_atom's_unpaired_electrons": {"PBEsol": 0.0, "r²SCAN+rVV10": 0.0, "RPBE": 0.0}, "bulk_metal_cohesive_energy_eV": {"PBEsol": 4.44, "r²SCAN+rVV10": 4.44, "RPBE": 3.09}, "clean_slab_in_PBEsol": {"work_function_eV": 3.39}, "other_runs": "Those of the lone adatom, the clean slab and the other references are in this pair's record of two atoms, and each smaller cluster's in its own.", "notes_on_the_results": {"doubts": ["The clean slab is magnetic in r²SCAN+rVV10, which may be an artefact, and the energies there include whatever of that magnetism the metal quenches."]}, "run_times": ["relaxations with a learned potential, and not DFT, 5 runs (100 atoms): 1 to 26 s each on one shared H100.", "search for a cluster's structures on the learned potential PET-MAD-S v1.6.0 (100 atoms): 312 s on 8 vCPUs (Intel Xeon).", "search for a cluster's structures on the learned potential PET-OMat-S v1.0.0 (100 atoms): 265 s on 8 vCPUs (Intel Xeon).", "PBEsol points of a first look at a cluster, in the DFT code, 9 runs (100 atoms): 118 to 385 s each on 8 vCPUs (AMD EPYC, Intel Xeon).", "PBEsol points of a first look at a cluster (first steps chosen on PET-MAD-S v1.6.0, corrected to them), in the DFT code, 5 runs (100 atoms): 165 to 255 s each on 8 vCPUs (AMD EPYC, AMD EPYC 9755).", "PBEsol points of a first look at a cluster (first steps chosen on PET-OMat-S v1.0.0, corrected to them), in the DFT code, 3 runs (100 atoms): 145 to 266 s each on 8 vCPUs (AMD EPYC, Intel Xeon).", "PBEsol points that relax a cluster, in the DFT code, 2 runs (100 atoms): 301 to 735 s each on 8 vCPUs (AMD EPYC 9755).", "PBEsol points that relax a cluster (first steps chosen on PET-MAD-S v1.6.0, corrected to them), in the DFT code, 2 runs (100 atoms): 268 to 285 s each on 8 vCPUs (AMD EPYC, AMD EPYC 9755).", "PBEsol points that relax a cluster (first steps chosen on PET-OMat-S v1.0.0, corrected to them), in the DFT code (100 atoms): 700 s on 8 vCPUs (AMD EPYC 9755).", "PBEsol points that relax a cluster, with the search for lower states (first steps chosen on PET-OMat-S v1.0.0, corrected to them), in the DFT code, 2 runs (100 atoms): 716 to 1,382 s each on 32 vCPUs (AMD EPYC, AMD EPYC 9755).", "r²SCAN+rVV10 points that relax a cluster, with the search for lower states (first steps chosen on PET-OMat-S v1.0.0, corrected to them), in the DFT code, 2 runs (100 atoms): 3,293 to 4,203 s each on 32 vCPUs (AMD EPYC, Intel Xeon).", "RPBE points that relax a cluster, with the search for lower states (first steps chosen on PET-OMat-S v1.0.0, corrected to them), in the DFT code, 2 runs (100 atoms): 796 to 1,141 s each on 32 vCPUs (AMD EPYC).", "PBEsol single points of a cluster lifted off its slab, with the search for lower states, in the DFT code, 2 runs (4 atoms): 28 to 37 s each on 8 vCPUs (AMD EPYC 9755)."]}